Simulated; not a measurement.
{"reaction": "Rh(acac)(CO) + CH3CH2I → Rh(C2H5)(acac)I(CO)", "what": "Oxidative addition in the gas: the metal inserts into the C–I bond of CH3CH2I.", "abbreviations": {"acac": "acetylacetonate, C5H7O2"}, "about": "One reaction of two uncharged molecules in the gas. The first is a precursor for atomic layer or chemical vapour deposition, a fragment of one or the product of its earlier exchanges, and the other a co-reactant, etchant, by-product or radical that it may meet. Such reactions run where doses overlap, and are only analogues of those on a surface. The reaction was listed by rule, so the same pair may react faster in another way, and its molecules may never have been made. Each is taken as a monomer, though some, such as BH3 and many of Al's, dimerise. Formulas show which atoms are joined, and no multiple bonds.", "method": {"program": "PySCF 2.15.1, in Gaussian basis sets with density fitting. Elements beyond Kr have scalar-relativistic core potentials, and lighter ones no relativity.", "search": "The learned potential OrbMol-v2 searched each molecule's shapes, conformers and spins. It sought the path from random guesses with the bonds half made, and by drawing the free molecules together, and followed each saddle down on both sides. Isomers of one complex are taken to interconvert freely.", "structures": "The lowest few forms of each molecule and the lowest path's saddles were relaxed in ωB97X-D3(BJ), in def2-TZVP with def2-SVP on C and H. So were that path's intermediates, and the reactants' complex and the deepest one where the potential binds them by over 34 kJ/mol, in one whole spin. That functional also gave the harmonic vibrations (by finite differences), the dipoles, the Mayer bond orders and the Hirshfeld charges, whose free atoms are spherical, spin-restricted Hartree–Fock ones.", "energies": "Single points on those structures in def2-TZVPD, with no counterpoise correction. ωB97M-V is the main method, and each molecule has the spin that is lowest in it. Open shells are unrestricted, and so is a singlet saddle, pair's complex or molecule with a partly filled d shell, where ωB97X-D3(BJ) finds that lower. Those states were tested for stability only in that functional, from which the others start. The d⁰ molecules of Cr, Ru and Os were tested too, unless a doubt says otherwise, but are taken as open shells only where all four functionals prefer that by 8 kJ/mol or more, since exact exchange favours it. Other singlet molecules are restricted and untested. r²SCAN has no exact exchange, and usually puts barriers too low. Spin–orbit coupling is left out, but for the levels of free O, OH and halogen atoms, which are from separate first-order PBE0 runs in our DFT code.", "thermal_terms": "Ideal gases at 1 bar, of rigid rotors with unscaled harmonic vibrations, each in one conformer. The entropy of modes under about 100 cm⁻¹ is damped by Grimme's formula. All the methods share these terms.", "rates": "Transition-state theory from the free reactants over each saddle, with Eckart's tunnelling. That is in series with their meeting, as hard spheres 5 Å across, and with the products' parting, by detailed balance with such a meeting (or for a single product, with its falling apart at kT/h). They're forward rates, in the limit of high pressure, with any complex in a steady state. An error of 10 kJ/mol changes one eightfold at 300 °C. The shared entropies' error can be tenfold too, and isn't in the spread."}, "known_errors": ["Against measurements on small molecules, ωB97M-V missed three of our five marks. Its reaction enthalpies are off by 7 kJ/mol on average (8%) in 27 cases with no transition metal, which passed, and by 20 (24%) in 14 with one, which missed. Its 16 rates of abstraction are off threefold on average, which passed. Its 12 other rates are off twentyfold, and their changes between like cases by 106%, which missed. The worst are its only two of transition metals: Ti(NMe2)4 with NH3 is ten million times too slow, for no known reason, and Fe(CO)4 with H2, which changes spin, 20,000 times too fast. Its 20 activation energies are off by 7 kJ/mol (42%), which missed. In that order CCSD(T), which lacks that Ti case, is off by 6%, 16%, elevenfold, eightfold and 21%. Four more cases have no calculated rate. Nearly all the rates are of silanes and germanes, and none is of Mo, W, Ru, Rh or Ir, nor of an exchange between centres, a silylation, an addition to an oxo or a transfer of O.", "In 47 random cases with a rate, most of them small, a separate search from other random starts gave one over ten times higher in 1 (2%), by 300,000 times, and over ten times lower in 2.", "DFT refines only the potential's lowest saddle for a stage, unless that fails. "], "molecules": {"Rh(acac)(CO)": {"spin": "singlet", "other_spins_over_it_kJ_mol": {"triplet": {"ωB97M-V": 34.5, "PW6B95-D3(BJ)": 41.9, "PBE0-D3(BJ)": 36.0, "r²SCAN-D4": 41.9}}, "charges_e": ["Rh +0.26"], "dipole_D": 2.96, "symmetry_number": 1}, "CH3CH2I": {"spin": "singlet", "reacting_bonds": ["C–I 2.13 Å, order 1.03"], "charges_e": ["C -0.08"], "dipole_D": 1.91, "symmetry_number": 1}, "Rh(C2H5)(acac)I(CO)": {"spin": "singlet", "reacting_bonds": ["Rh–C 2.04 Å, order 1.05", "Rh–I 2.58 Å, order 1.03"], "charges_e": ["Rh +0.40"], "dipole_D": 5.87, "symmetry_number": 1}}, "the_parted_bond_in_the_product": "C–I 3.39 Å, order 0.00", "reaction_enthalpy_at_298_K_kJ_mol": {"ωB97M-V": -158.4, "PW6B95-D3(BJ)": -159.7, "PBE0-D3(BJ)": -167.2, "r²SCAN-D4": -192.7, "range": "34.3 kJ/mol, 20% of their mean size", "signs": "agree"}, "of_which_zero_point_kJ_mol": 5.1, "reaction_entropy_at_298_K_J_mol_K": -184.4, "ωB97M-V_reaction_free_energy_at_1_bar_kJ_mol": {"100 °C": -88.8, "200 °C": -69.5, "300 °C": -50.3, "400 °C": -31.1}, "paths": [{"whole_spin": "singlet", "tries": 176, "path": "The lowest found. A lower one may exist.", "stages": [{"saddle_between": "the reactants' complex and the product, by descents in DFT", "imaginary_mode_cm-1": "289i", "enthalpy_over_the_free_reactants_at_298_K_kJ_mol": {"ωB97M-V": -27.7, "PW6B95-D3(BJ)": -36.7, "PBE0-D3(BJ)": -40.9, "r²SCAN-D4": -58.2, "range": "30.5 kJ/mol, 75% of their mean size", "signs": "agree"}, "of_which_zero_point_kJ_mol": -0.3, "entropy_at_298_K_J_mol_K": -182.4, "parting": ["C–I 2.39 Å, order 0.67"], "forming": ["Rh–C 2.44 Å, order 0.36", "Rh–I 2.59 Å, order 0.72"], "charge_on_the_first_reactants_atoms_e": -0.07, "structure_Å": "Rh 0.00 0.00 0.00; C 0.05 -1.65 3.99; H 0.71 -0.91 4.45; H 0.28 -2.65 4.40; H -0.99 -1.38 4.26; C 0.20 -1.59 2.49; O -0.05 -0.45 1.98; C 0.59 -2.74 1.79; H 0.77 -3.65 2.38; C 0.79 -2.83 0.40; C 1.24 -4.15 -0.20; H 2.18 -3.99 -0.74; H 1.37 -4.93 0.56; H 0.49 -4.47 -0.94; O 0.63 -1.90 -0.44; C 0.01 0.41 -1.80; O 0.01 0.66 -2.91; C 1.00 2.53 2.21; H 2.06 2.76 2.39; H 0.39 3.40 2.49; H 0.72 1.68 2.85; C 0.84 2.17 0.75; H 1.56 1.39 0.44; H 0.92 3.01 0.05; I -1.53 2.03 0.49"}], "lowest_complexes_found": [{"what": "the reactants' complex", "enthalpy_over_the_free_reactants_at_298_K_kJ_mol": {"ωB97M-V": -112.2, "PW6B95-D3(BJ)": -113.9, "PBE0-D3(BJ)": -118.6, "r²SCAN-D4": -121.9, "range": "9.7 kJ/mol, 8% of their mean size", "signs": "agree"}, "entropy_at_298_K_J_mol_K": -169.8, "parting": ["C–I 2.13 Å, order 1.01"], "forming": ["Rh–C 3.60 Å, order 0.00", "Rh–I 2.58 Å, order 0.65"], "charge_on_the_first_reactants_atoms_e": -0.22}]}], "rates": {"°C": [100, 200, 300, 400], "log10_rate_constant_cm3_per_molecule_and_s": {"ωB97M-V": [-12.2, -12.9, -13.3, -13.6], "PW6B95-D3(BJ)": [-10.9, -11.9, -12.5, -12.9], "PBE0-D3(BJ)": [-10.4, -11.4, -12.1, -12.6], "r²SCAN-D4": [-9.6, -9.9, -10.6, -11.2], "range": [2.6, 3.0, 2.7, 2.4]}, "ωB97M-V_log10_chance_per_collision": [-2.5, -3.3, -3.8, -4.1], "ωB97M-V_limited_at_300_°C_by": "a saddle", "ωB97M-V_tunnelling_factor_at_the_highest_saddle": [1.0, 1.0, 1.0, 1.0]}, "doubts": ["A single product has to lose its energy in collisions, so at a reactor's low pressure the rate can be far lower, or the product may fall apart in another way.", "Only side-on paths were sought, and none by attack on the carbon's back or by radicals.", "Some of these results are doubtful; see the notes after them."], "notes_on_the_results": {"doubts": ["Its highest saddle lies below the free reactants in electronic energy, where transition-state theory overstates the rate. No barrier was sought on the way into the complex before it."]}, "run_times": ["search over shapes, conformers and spins, with the learned potential OrbMol-v2, 2 runs (8 to 17 atoms): 19 to 46 s each on 4 vCPUs (AMD EPYC, Intel Xeon).", "ωB97X-D3(BJ) relaxations and vibrations, and single points in four functionals, in PySCF (17 atoms): 3,216 s on 8 vCPUs (AMD EPYC).", "ωB97X-D3(BJ) relaxations and vibrations, and single points in four functionals, in PySCF (8 atoms): 100 s on 4 vCPUs (AMD EPYC).", "search over shapes, conformers and spins, with the learned potential OrbMol-v2 (25 atoms): 159 s on 16 vCPUs (AMD EPYC).", "ωB97X-D3(BJ) relaxations and vibrations, and single points in four functionals, in PySCF (25 atoms): 7,492 s on 16 vCPUs (AMD EPYC).", "search for a reaction's path, with the learned potential OrbMol-v2, 2 runs (25 atoms): 720 to 778 s each on 16 vCPUs (AMD EPYC, Intel Xeon).", "ωB97X-D3(BJ) saddle search and vibrations, and single points in four functionals, in PySCF (25 atoms): 6,639 s on 16 vCPUs (AMD EPYC).", "ωB97X-D3(BJ) relaxation of a complex, its vibrations, and single points in four functionals, in PySCF (25 atoms): 3,721 s on 16 vCPUs (AMD EPYC)."]}